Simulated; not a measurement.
{"series": "Paramagnetic pairs with a vacancy of O in zircon, ZrSiO₄, at the charge 0", "what_changes": "its partner (a small v is a vacancy)", "about": "These values are gathered from the members' own records, and the series may have further members that aren't given here. A pair of members is compared in the methods that have both. The methods disagree on it if two put it in opposite orders, each by more than any stated margin, and it's otherwise too close to tell if one is within that margin. Signs are counted likewise. A percentage is null where the mean size is within the margin. Agreement between methods doesn't show that they're right.", "quantities": [{"quantity": "the principal hyperfine coupling of ¹⁷O, for the shell and along the axis where it's largest in HSE06, in MHz", "methods_and_checks": ["These are calculated by DFT in VASP, in HSE06, a dielectric-dependent PBE0, r²SCAN and PBEsol, all at HSE06's static structure, with no spin–orbit coupling. Even in the hybrids, a small isotropic part can be off by tens of per cent or more for that reason, as each record's tests on radicals show. Each cell has one k-point. For the same spin density a coupling goes as 1/S. Against measured couplings, HSE06's median error in size was 7% for nuclei other than transition-metal guests' own, which passed our check, and 39% for those, which missed it: d³ and d⁵ ions were too small, and the d⁷ and d⁸ ions of Co, Ni and Cu too large."], "members": [{"member": "Al_Si, S = 1/2", "note": "a small coupling of Zr is rough", "HSE06": -46.8, "DD-PBE0": -47.0, "r²SCAN": -50.0, "PBEsol": -42.5}, {"member": "F_O, S = 1/2", "note": "a small coupling of Zr is rough; the PAW file's error in its metal's a is large; never the lowest charge", "HSE06": -34.3, "DD-PBE0": -34.6, "r²SCAN": -36.7, "PBEsol": -31.5}, {"member": "H_i, S = 1/2", "note": "a small coupling of Zr is rough; the PAW file's error in its metal's a is large; never the lowest charge", "HSE06": -19.2, "DD-PBE0": -19.2, "r²SCAN": -21.1, "PBEsol": -21.7}, {"member": "La_Zr, S = 1/2", "note": "a small coupling of Zr is rough; never the lowest charge", "HSE06": -83.0, "DD-PBE0": -83.4, "r²SCAN": -86.8, "PBEsol": -75.9}, {"member": "N_O, S = 1/2", "note": "a small coupling of Zr is rough; never the lowest charge", "HSE06": -37.3, "DD-PBE0": -37.5, "r²SCAN": -40.1, "PBEsol": -33.0}, {"member": "P_Si, S = 1/2", "note": "a small coupling of Zr is rough; the PAW file's error in its metal's a is large", "HSE06": -35.3, "DD-PBE0": -35.5, "r²SCAN": -38.2, "PBEsol": -35.1}, {"member": "Y_Zr, S = 1/2", "note": "a small coupling of Zr is rough; never the lowest charge", "HSE06": -82.5, "DD-PBE0": -82.8, "r²SCAN": -86.0, "PBEsol": -75.2}], "agreement": {"margin": 1.0, "all methods": {"on_each_member's_sign": {"agree": 7, "disagree": 0}, "on_each_pair's_order": {"agree": 18, "disagree": 1, "too_close_to_tell": 2}}, "DD-PBE0 against HSE06": {"on_each_member's_sign": {"agree": 7, "disagree": 0}, "on_each_pair's_order": {"agree": 19, "disagree": 0, "too_close_to_tell": 2}, "mean_difference": -0.229, "mean_absolute_difference_as_percent_of_the_mean_size": 0.5, "mean_absolute_difference_in_changes_between_members_as_percent_of_their_mean_size": 0.5}, "r²SCAN against HSE06": {"on_each_member's_sign": {"agree": 7, "disagree": 0}, "on_each_pair's_order": {"agree": 19, "disagree": 0, "too_close_to_tell": 2}, "mean_difference": -2.93, "mean_absolute_difference_as_percent_of_the_mean_size": 6.1, "mean_absolute_difference_in_changes_between_members_as_percent_of_their_mean_size": 2.8}, "PBEsol against HSE06": {"on_each_member's_sign": {"agree": 7, "disagree": 0}, "on_each_pair's_order": {"agree": 18, "disagree": 1, "too_close_to_tell": 2}, "mean_difference": 3.36, "mean_absolute_difference_as_percent_of_the_mean_size": 8.4, "mean_absolute_difference_in_changes_between_members_as_percent_of_their_mean_size": 14.9}}}, {"quantity": "the principal hyperfine coupling of ²⁹Si, for the shell and along the axis where it's largest in HSE06, in MHz", "methods_and_checks": ["These are calculated by DFT in VASP, in HSE06, a dielectric-dependent PBE0, r²SCAN and PBEsol, all at HSE06's static structure, with no spin–orbit coupling. Even in the hybrids, a small isotropic part can be off by tens of per cent or more for that reason, as each record's tests on radicals show. Each cell has one k-point. For the same spin density a coupling goes as 1/S. Against measured couplings, HSE06's median error in size was 7% for nuclei other than transition-metal guests' own, which passed our check, and 39% for those, which missed it: d³ and d⁵ ions were too small, and the d⁷ and d⁸ ions of Co, Ni and Cu too large."], "members": [{"member": "Al_Si, S = 1/2", "note": "a small coupling of Zr is rough", "HSE06": -17.3, "DD-PBE0": -17.3, "r²SCAN": -18.0, "PBEsol": -19.1}, {"member": "F_O, S = 1/2", "note": "a small coupling of Zr is rough; the PAW file's error in its metal's a is large; never the lowest charge", "HSE06": -85.2, "DD-PBE0": -84.7, "r²SCAN": -132.0, "PBEsol": -108.0}, {"member": "H_i, S = 1/2", "note": "a small coupling of Zr is rough; the PAW file's error in its metal's a is large; never the lowest charge", "HSE06": -238.0, "DD-PBE0": -237.0, "r²SCAN": -253.0, "PBEsol": -260.0}, {"member": "La_Zr, S = 1/2", "note": "a small coupling of Zr is rough; never the lowest charge", "HSE06": -610.0, "DD-PBE0": -611.0, "r²SCAN": -631.0, "PBEsol": -570.0}, {"member": "N_O, S = 1/2", "note": "a small coupling of Zr is rough; never the lowest charge", "HSE06": -337.0, "DD-PBE0": -336.0, "r²SCAN": -365.0, "PBEsol": -310.0}, {"member": "P_Si, S = 1/2", "note": "a small coupling of Zr is rough; the PAW file's error in its metal's a is large", "HSE06": -30.6, "DD-PBE0": -30.5, "r²SCAN": -32.4, "PBEsol": -34.3}, {"member": "Y_Zr, S = 1/2", "note": "a small coupling of Zr is rough; never the lowest charge", "HSE06": -623.0, "DD-PBE0": -624.0, "r²SCAN": -641.0, "PBEsol": -580.0}], "agreement": {"margin": 1.0, "all methods": {"on_each_member's_sign": {"agree": 7, "disagree": 0}, "on_each_pair's_order": {"agree": 21, "disagree": 0}}, "DD-PBE0 against HSE06": {"on_each_member's_sign": {"agree": 7, "disagree": 0}, "on_each_pair's_order": {"agree": 21, "disagree": 0}, "mean_difference": 0.0857, "mean_absolute_difference_as_percent_of_the_mean_size": 0.2, "mean_absolute_difference_in_changes_between_members_as_percent_of_their_mean_size": 0.3}, "r²SCAN against HSE06": {"on_each_member's_sign": {"agree": 7, "disagree": 0}, "on_each_pair's_order": {"agree": 21, "disagree": 0}, "mean_difference": -18.8, "mean_absolute_difference_as_percent_of_the_mean_size": 6.8, "mean_absolute_difference_in_changes_between_members_as_percent_of_their_mean_size": 6.1}, "PBEsol against HSE06": {"on_each_member's_sign": {"agree": 7, "disagree": 0}, "on_each_pair's_order": {"agree": 21, "disagree": 0}, "mean_difference": 8.53, "mean_absolute_difference_as_percent_of_the_mean_size": 8.3, "mean_absolute_difference_in_changes_between_members_as_percent_of_their_mean_size": 10.9}}}, {"quantity": "the principal hyperfine coupling of ⁹¹Zr, for the shell and along the axis where it's largest in HSE06, in MHz", "methods_and_checks": ["These are calculated by DFT in VASP, in HSE06, a dielectric-dependent PBE0, r²SCAN and PBEsol, all at HSE06's static structure, with no spin–orbit coupling. Even in the hybrids, a small isotropic part can be off by tens of per cent or more for that reason, as each record's tests on radicals show. Each cell has one k-point. For the same spin density a coupling goes as 1/S. Against measured couplings, HSE06's median error in size was 7% for nuclei other than transition-metal guests' own, which passed our check, and 39% for those, which missed it: d³ and d⁵ ions were too small, and the d⁷ and d⁸ ions of Co, Ni and Cu too large."], "members": [{"member": "Al_Si, S = 1/2", "note": "a small coupling of Zr is rough", "HSE06": -58.6, "DD-PBE0": -56.4, "PBEsol": -60.8}, {"member": "F_O, S = 1/2", "note": "a small coupling of Zr is rough; the PAW file's error in its metal's a is large; never the lowest charge", "HSE06": -73.6, "DD-PBE0": -71.0, "r²SCAN": -66.9, "PBEsol": -68.6}, {"member": "H_i, S = 1/2", "note": "a small coupling of Zr is rough; the PAW file's error in its metal's a is large; never the lowest charge", "HSE06": 82.8, "DD-PBE0": 95.0, "r²SCAN": 73.4, "PBEsol": 56.4}, {"member": "La_Zr, S = 1/2", "note": "a small coupling of Zr is rough; never the lowest charge", "HSE06": -20.5, "DD-PBE0": -20.5, "r²SCAN": -19.8, "PBEsol": -22.3}, {"member": "N_O, S = 1/2", "note": "a small coupling of Zr is rough; never the lowest charge", "HSE06": -48.1, "DD-PBE0": -48.0, "r²SCAN": -45.6, "PBEsol": -50.1}, {"member": "P_Si, S = 1/2", "note": "a small coupling of Zr is rough; the PAW file's error in its metal's a is large", "HSE06": 71.1, "DD-PBE0": 81.3, "r²SCAN": 58.2, "PBEsol": 39.9}, {"member": "Y_Zr, S = 1/2", "note": "a small coupling of Zr is rough; never the lowest charge", "HSE06": -20.5, "DD-PBE0": -20.4, "r²SCAN": -19.6, "PBEsol": -22.3}]}]}